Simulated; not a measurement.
{"material": "amorphous Al₄₂Y₃₆Si₁₄Ta₈ oxide", "family": "silicate, aluminate and oxynitride glasses", "design": {"Al": 42, "Mg": 0, "Sr": 0, "La": 0, "Y": 36, "Sc": 0, "Ta": 8, "Ti": 0, "nitrogen": 0}, "nominal_atomic_percent": {"Al": 15.85, "Y": 13.59, "Si": 5.28, "Ta": 3.02, "O": 62.26}, "method": "One small cell of this glass, which a learned potential quenched from the melt. r²SCAN in the DFT code relaxed the atoms without spin, in a cell whose volume the potential had set, and HSE06 was run on the result. A gap lies between a cell's highest filled and lowest empty levels at Γ, so tail and defect states count. The formation energy is from the elements' crystals and O₂ and N₂ molecules, with no correction. The quench is many orders of magnitude faster than any real melt's, and the glass has no hydrogen or pores, so a deposited film may be denser or lighter. This composition may crystallise or unmix when it is really melted.", "check_against_measurements": "None of these values has been checked against measurements.", "atoms_in_the_cell": {"Al": 12, "O": 50, "Si": 4, "Ta": 3, "Y": 11}, "shows_crystalline_order": false, "formation_energy_ev_per_atom": -3.345, "r2scan_gap_ev": 3.913, "hse06_gap_ev": 4.973, "relaxation": {"converged": true, "steps": 7, "energy_change_ev": -0.117, "largest_force_left_ev_per_angstrom": 0.028}, "structure_from_the_learned_potential": {"cubic_cell_side_angstrom": 10.127, "positions_angstrom": {"Al": [[3.674, 1.47, 8.963], [1.958, 0.251, 1.534], [7.367, 7.794, 2.788], [8.707, 9.795, 0.536], [3.748, 2.635, 3.294], [1.484, 3.285, 8.011], [10.018, 1.142, 6.378], [8.537, 5.492, 4.905], [6.091, 2.066, 0.87], [4.468, 0.597, 5.863], [9.252, 5.198, 7.73], [0.952, 0.345, 8.911]], "O": [[1.205, 1.605, 7.58], [5.312, 1.907, 9.419], [5.504, 0.638, 1.737], [3.144, 9.984, 4.814], [2.872, 6.662, 9.11], [5.361, 6.653, 7.925], [7.686, 5.914, 8.308], [5.987, 1.168, 6.666], [7.703, 1.118, 0.217], [8.445, 9.007, 2.051], [2.504, 0.568, 9.93], [4.627, 2.024, 4.693], [5.047, 8.845, 5.994], [7.2, 3.524, 0.973], [7.529, 6.262, 1.641], [0.211, 9.511, 5.572], [5.207, 9.067, 9.669], [2.553, 3.939, 3.781], [9.488, 1.945, 2.589], [9.766, 6.196, 6.264], [0.066, 6.426, 8.812], [5.586, 4.332, 7.027], [9.957, 3.757, 8.527], [0.715, 2.016, 4.953], [3.396, 9.106, 1.64], [2.862, 3.052, 9.086], [0.188, 0.465, 0.441], [10.078, 4.664, 4.155], [1.301, 7.143, 0.922], [2.268, 4.545, 7.098], [3.672, 0.438, 7.507], [2.245, 7.655, 6.113], [5.045, 3.139, 2.149], [4.875, 5.773, 3.146], [8.171, 8.643, 9.454], [8.441, 1.455, 5.561], [7.98, 4.544, 6.382], [8.656, 6.912, 3.802], [6.711, 6.63, 5.718], [0.417, 4.147, 1.644], [7.248, 4.444, 3.826], [1.002, 9.599, 2.944], [5.742, 8.093, 1.838], [1.298, 8.666, 8.695], [2.322, 1.803, 2.455], [7.017, 8.856, 4.225], [7.476, 8.785, 6.859], [9.407, 0.29, 7.948], [1.892, 7.072, 3.561], [5.054, 5.572, 0.508]], "Si": [[1.357, 7.159, 9.438], [6.536, 5.665, 7.088], [4.961, 9.388, 1.169], [6.523, 8.303, 5.661]], "Ta": [[1.784, 8.826, 4.575], [0.81, 2.996, 3.354], [6.193, 4.795, 2.236]], "Y": [[3.501, 6.832, 1.864], [9.996, 6.171, 2.263], [3.687, 8.345, 7.722], [6.585, 7.132, 9.857], [6.659, 2.848, 5.54], [6.937, 0.318, 8.324], [8.993, 0.168, 3.819], [9.231, 2.811, 0.481], [4.095, 4.804, 8.645], [9.468, 8.2, 7.436], [1.717, 5.564, 5.329]]}}, "structure_relaxed_by_dft": {"cubic_cell_side_angstrom": 10.127, "positions_angstrom": {"Al": [[3.657, 1.475, 8.962], [1.928, 0.247, 1.536], [7.373, 7.79, 2.801], [8.706, 9.784, 0.549], [3.731, 2.629, 3.278], [1.48, 3.297, 8.031], [10.012, 1.14, 6.391], [8.56, 5.487, 4.899], [6.094, 2.066, 0.856], [4.463, 0.609, 5.864], [9.269, 5.191, 7.71], [0.947, 0.335, 8.912]], "O": [[1.206, 1.617, 7.583], [5.296, 1.908, 9.414], [5.511, 0.639, 1.733], [3.13, 9.977, 4.795], [2.892, 6.679, 9.165], [5.368, 6.652, 7.925], [7.716, 5.96, 8.274], [5.959, 1.208, 6.67], [7.693, 1.093, 0.212], [8.45, 9.007, 2.07], [2.496, 0.56, 9.926], [4.614, 2.01, 4.669], [5.036, 8.863, 6.011], [7.194, 3.522, 0.939], [7.533, 6.261, 1.646], [0.226, 9.5, 5.584], [5.213, 9.074, 9.666], [2.555, 3.93, 3.776], [9.478, 1.943, 2.58], [9.788, 6.183, 6.248], [0.116, 6.4, 8.799], [5.594, 4.333, 7.042], [9.928, 3.735, 8.517], [0.689, 2.012, 4.927], [3.399, 9.112, 1.631], [2.848, 3.059, 9.116], [0.187, 0.447, 0.445], [10.107, 4.669, 4.147], [1.288, 7.179, 0.93], [2.257, 4.569, 7.128], [3.648, 0.436, 7.503], [2.285, 7.643, 6.112], [5.041, 3.154, 2.145], [4.894, 5.785, 3.163], [8.196, 8.617, 9.475], [8.437, 1.457, 5.57], [7.974, 4.546, 6.369], [8.668, 6.913, 3.812], [6.693, 6.634, 5.714], [0.389, 4.139, 1.635], [7.275, 4.464, 3.788], [1.008, 9.608, 2.96], [5.742, 8.085, 1.817], [1.29, 8.659, 8.686], [2.309, 1.808, 2.436], [6.986, 8.842, 4.224], [7.463, 8.805, 6.86], [9.417, 0.279, 7.951], [1.916, 7.074, 3.558], [5.056, 5.562, 0.528]], "Si": [[1.368, 7.169, 9.451], [6.55, 5.665, 7.08], [4.965, 9.392, 1.174], [6.508, 8.3, 5.67]], "Ta": [[1.784, 8.812, 4.588], [0.808, 3.008, 3.346], [6.179, 4.803, 2.235]], "Y": [[3.524, 6.829, 1.839], [9.989, 6.161, 2.257], [3.703, 8.335, 7.737], [6.567, 7.127, 9.859], [6.653, 2.844, 5.532], [6.919, 0.326, 8.325], [9.035, 0.178, 3.82], [9.208, 2.804, 0.496], [4.096, 4.795, 8.649], [9.433, 8.176, 7.477], [1.767, 5.569, 5.321]]}}, "run_times": ["a learned potential's quench at 7 K/ps in LAMMPS, 4 melts to a run, 4 runs (400 atoms): 3,002 to 3,302 s each on 4 vCPUs (AMD EPYC).", "a learned potential's quench of 6 small cells in LAMMPS (79 atoms): 188 s on 4 vCPUs (AMD EPYC).", "r²SCAN relaxation, 6 runs (79 to 82 atoms): 19 to 46 s each on 16 vCPUs (AMD EPYC, Intel Xeon).", "r²SCAN single point, 6 runs (79 to 82 atoms): 7 to 13 s each on 16 vCPUs (Intel Xeon).", "HSE06 single point, 6 runs (79 to 82 atoms): 15 to 31 s each on 16 vCPUs (AMD EPYC, Intel Xeon)."]}